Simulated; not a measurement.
{"material": "I4₁/amd Zr₉S₂(001) on Pca2₁ ZrO₂(100)", "family": "metals on semiconductors and insulators", "design": {"substrate": "ZrO2 Pca2_1", "film": "Zr9S2", "fit": 1}, "method": "One abrupt interface between two stoichiometric slabs in vacuum, at 0 K, with the film strained to the substrate. Indices are on the axes of each space group's standard setting. Each crystal was relaxed beforehand in r²SCAN+rVV10 in VASP. The learned potential PET-MAD ranked its faces and endings, and with D3 chose the arrangement, and but for magnetic metals and some other magnets set the film's thinning and inner displacements and each slab's far face, which DFT holds as they are. r²SCAN+rVV10 in our DFT code (PAW, 480 eV, dipole correction) relaxed up to 6 Å on each side of the interface, and the same atoms of each slab alone, for up to three pairs of endings. The values are those of the pair with the highest work of separation less the cost of its two cuts, which is the potential's less what the bare slabs gain in DFT. Band edges are those of the unstrained bulk crystals in HSE06, plus any spin–orbit shift from r²SCAN in VASP, lined up by the atoms' potentials in each slab's middle, and followed to the interface along any field there.", "check_against_measurements": {"summary": "The barriers were compared with published measurements on 249 pairs, whatever face was measured and with a pair's two barriers related by its measured gap, and were 0.45 eV off for electrons and 0.53 for holes (root mean square), with the largest misses on wide gaps. Their differences between two substrates under one metal beat predicting none, though for electrons only narrowly without the gaps of over 5 eV, but those between two metals on one substrate didn't: they were 0.44 eV off against 0.38, though 70% of those measured at 0.2 eV or more had the right sign. The works were compared with those of 62 pairs, mostly from liquid drops on ceramics or glass and then raised by 28% (the median by which the solid metals' calculated surface energies exceed their liquids' measured surface tensions), and were 0.76 J/m² too high on average, most of all on nitrides, SiC and diamond, and their differences were worse than predicting none (1.04 against 0.54 J/m²). The dipole is unchecked. Where two metals' barriers were calculated to differ by 0.65 eV or more, the measured difference was typically a third of that, so a ranking of metals is the calculation's, and may not hold in real contacts. The 25 electron barriers that were calculated at 0.6 eV or less, with 1.5 eV or more for holes, were 0.5 eV too low on average. About a fifth of the library was added after this comparison: most of its magnets, ordered alloys and semimetals, every crystal of over 24 atoms, and those with Pr, Nd or a noble gas. Eleven electron barriers with those metals, seven of them Cr's, were then 0.77 eV off, or 0.43 without Cr on BN, which was 2.2 eV too low. Three more were stopped unfinished.", "properties": {"electron barrier": {"bar": "missed, with an error in a change of substrate of 0.63 eV, against a bar of 0.40 and 1.31 for predicting no change", "least_change_taken_as_resolved": "0.65 eV"}, "hole barrier": {"bar": "missed, with an error in a change of substrate of 0.80 eV, against a bar of 0.40 and 1.71 for predicting no change", "least_change_taken_as_resolved": "0.8 eV"}}, "failed": {"a barrier's change between two metals on one substrate": "an error of 0.44 eV, against a bar of 0.40 and 0.38 for predicting no change", "work of separation": "an error in a change of 1.04 J/m², against a bar of 0.45 and 0.54 for predicting no change"}}, "known_limit": "Against measurements of liquid metals on crystals with a gap, this method's works of separation did worse than predicting no change. They are those of ideal, clean faces, and can be many times the measured ones, above all on diamond, SiC and nitrides.", "warnings": ["Only those faces of Zr₉S₂ that have small cells were tried, so it may have one of lower energy.", "Nothing tests how far the two crystals would react in time, or whether this interface could be grown. Other faces, endings or oxygen contents can give very different values."], "caution": "Some of these results are doubtful; see the notes after them.", "substrate": {"formula": "ZrO2", "space_group": "Pca2_1", "lattice_lengths_A": [5.272, 5.064, 5.085], "face": "(100)", "cells_in_the_ending": 1, "outer_planes_before_relaxing": "O, O at 0.5 Å, Zr at 1.1 Å, Zr at 1.4 Å (the cut goes through a plane of O₂, and leaves it partly filled, with O)", "on_the_relaxed_bare_face": "each element's outermost atom lies at a depth of 0.0 Å for O and 0.9 Å for Zr", "hse06_gap_eV": 5.5, "r2scan_rvv10_gap_without_spin_orbit_coupling_eV": 4.39, "spin_orbit_coupling_included": true, "bare_ionisation_energy_eV": 8.55, "bare_electron_affinity_eV": 3.04}, "film": {"formula": "Zr9S2", "space_group": "I4_1/amd", "lattice_lengths_A": [9.785, 9.785, 19.189], "face": "(001)", "cells_in_the_ending": 1, "outer_planes_before_relaxing": "Zr₂, Zr₅ at 0.9 Å, Zr at 1.2 Å, Zr₂ at 2.0 Å", "on_the_relaxed_bare_face": "each element's outermost atom lies at a depth of 0.0 Å for Zr and 3.1 Å for S", "note": "The lattice lengths are the unstrained crystal's, and the bare levels the strained film's.", "bare_work_function_eV": 3.61}, "fit": "1 cell of Zr₉S₂(001) on 4 of ZrO₂(100), with [010] along [010], in 103.0 Å² and 234 atoms; the film is strained by +3.9% and +3.5% in the plane and −2.7% along its normal", "values": {"electron_barrier_eV": 1.29, "hole_barrier_eV": 4.21, "work_of_separation_J_per_m2": 2.79, "shortest_distance_across_A": 2.14, "interface_dipole_eV": -0.73}, "standard_errors": {}, "definitions": {"electron_barrier_eV": "The substrate's conduction edge less the Fermi level.", "hole_barrier_eV": "The Fermi level less the substrate's valence edge.", "work_of_separation_J_per_m2": "The energy to part the interface into two relaxed slabs, with the film still strained.", "shortest_distance_across_A": "The shortest distance between an atom of the substrate and one of the film.", "interface_dipole_eV": "How far joining raises the film's levels against the substrate's, from where a common vacuum level puts them."}, "search": ["the learned potential PET-MAD, with D3's dispersion, relaxed 32 placings of 2 pairs of endings, and has a work of separation of 2.94 J/m² for this one", "ZrO₂ ends, before relaxing and in one cell of its face, in O, O at 0.5 Å, Zr at 1.1 Å, Zr at 1.4 Å (the cut goes through a plane of O₂, and leaves it partly filled, with O)", "Zr₉S₂ ends, before relaxing and in one cell of its face, in Zr₂, Zr₅ at 0.9 Å, Zr at 1.2 Å, Zr₂ at 2.0 Å"], "other_endings": ["in the same DFT with Zr₉S₂ ending in Zr₂, Zr₂ at 0.7 Å, S₄ at 1.1 Å, Zr₂ at 1.4 Å, which ranks 0.89 J/m² behind: electron barrier 1.14 eV, hole barrier 4.36 eV, dipole −0.61 eV and work of separation 1.92 J/m², with a bare work function of 3.57 eV for Zr₉S₂ and Zr–O nearest across (its joined cell's furthest atom, of Zr, moved 0.80 Å)"], "bonding": "shortest distance across 2.14 Å (Zr–O, the film's atom first); contacts within 1.17 times their covalent radii and 0.7 Å of both atoms' shortest: Zr–O 18.4 per nm² at 2.14–2.54 Å, Zr–Zr 2.9 per nm² at 2.82–3.51 Å", "structure": {"cell_A": [[10.128, 0.0, 0.0], [0.0, 10.171, 0.0], [0.0, 0.0, 44.8]], "symbols": "O O Zr Zr O O O O Zr Zr O O O O Zr Zr O O O O Zr Zr O O O O Zr Zr O O O O Zr Zr O O O O Zr Zr O O O O Zr Zr O O O O Zr Zr O O O O Zr Zr O O O O Zr Zr O O O O Zr Zr O O O O Zr Zr O O O O Zr Zr O O O O Zr Zr O O O O Zr Zr O O O O Zr Zr O O O O Zr Zr O O O O Zr Zr O O O O Zr Zr O O O O Zr Zr O O O O Zr Zr O O O O Zr Zr O O O O Zr Zr O O O O Zr Zr O O O O Zr Zr O O O O Zr Zr O O O O Zr Zr O O Zr Zr Zr Zr S S S S Zr Zr Zr Zr Zr Zr Zr Zr Zr Zr Zr Zr Zr Zr Zr Zr Zr Zr S S S S Zr Zr Zr Zr Zr Zr Zr Zr Zr Zr Zr Zr Zr Zr Zr Zr Zr Zr S S S S Zr Zr Zr Zr Zr Zr Zr Zr Zr Zr Zr Zr Zr Zr", "substrate_atoms": 168, "positions_from_the_learned_potential_A": [[5.09, 3.84, 6.65], [2.51, 1.14, 6.83], [1.22, 2.55, 7.6], [3.83, 10.12, 7.75], [2.74, 3.48, 8.45], [0.1, 1.27, 8.71], [0.11, 3.8, 9.25], [2.77, 0.86, 9.58], [3.85, 2.54, 10.19], [1.19, 10.15, 10.48], [2.21, 3.31, 11.08], [4.89, 1.26, 11.5], [4.88, 3.8, 11.82], [2.17, 0.71, 12.29], [1.18, 2.55, 12.82], [3.88, 0.01, 13.15], [2.89, 3.25, 13.68], [0.19, 1.27, 14.21], [0.19, 3.81, 14.4], [2.89, 0.71, 14.92], [3.88, 2.55, 15.46], [1.18, 0.01, 15.78], [2.17, 3.25, 16.32], [4.87, 1.27, 16.85], [4.87, 3.81, 17.03], [2.17, 0.71, 17.56], [1.18, 2.55, 18.1], [3.88, 0.01, 18.42], [2.89, 3.25, 18.96], [0.19, 1.27, 19.49], [0.18, 3.82, 19.82], [2.89, 0.75, 20.21], [3.78, 2.62, 20.74], [1.24, 10.15, 21.03], [2.14, 3.23, 21.8], [4.83, 1.35, 22.04], [4.75, 3.96, 22.32], [2.16, 0.75, 22.83], [1.05, 2.38, 23.52], [3.86, 0.02, 23.57], [2.54, 3.07, 24.83], [0.04, 0.78, 24.6], [5.09, 8.92, 6.65], [2.51, 6.23, 6.83], [1.22, 7.64, 7.6], [3.83, 5.04, 7.75], [2.74, 8.57, 8.45], [0.1, 6.35, 8.71], [0.11, 8.89, 9.25], [2.77, 5.95, 9.58], [3.85, 7.63, 10.19], [1.19, 5.06, 10.48], [2.21, 8.4, 11.08], [4.89, 6.35, 11.5], [4.88, 8.89, 11.82], [2.17, 5.79, 12.29], [1.18, 7.64, 12.82], [3.88, 5.09, 13.15], [2.89, 8.34, 13.68], [0.19, 6.36, 14.21], [0.19, 8.9, 14.4], [2.89, 5.79, 14.92], [3.88, 7.64, 15.46], [1.18, 5.09, 15.78], [2.17, 8.34, 16.32], [4.87, 6.36, 16.85], [4.87, 8.9, 17.03], [2.17, 5.79, 17.56], [1.18, 7.64, 18.1], [3.88, 5.09, 18.42], [2.89, 8.34, 18.96], [0.19, 6.34, 19.49], [0.23, 8.89, 19.68], [2.91, 5.76, 20.33], [3.92, 7.6, 20.74], [1.2, 5.05, 21.22], [2.33, 8.35, 21.73], [5.42, 6.59, 21.92], [4.89, 8.99, 22.27], [2.24, 5.75, 23.06], [1.15, 7.48, 23.44], [3.63, 4.77, 24.25], [2.46, 8.77, 24.51], [0.13, 6.36, 25.02], [0.03, 3.84, 6.65], [7.57, 1.14, 6.83], [6.28, 2.55, 7.6], [8.89, 10.12, 7.75], [7.8, 3.48, 8.45], [5.16, 1.27, 8.71], [5.18, 3.8, 9.25], [7.83, 0.86, 9.58], [8.92, 2.54, 10.19], [6.25, 10.15, 10.48], [7.27, 3.31, 11.08], [9.95, 1.26, 11.5], [9.94, 3.8, 11.82], [7.24, 0.71, 12.29], [6.24, 2.55, 12.82], [8.95, 0.01, 13.15], [7.95, 3.25, 13.68], [5.26, 1.27, 14.21], [5.26, 3.81, 14.4], [7.95, 0.71, 14.92], [8.95, 2.55, 15.46], [6.24, 0.01, 15.78], [7.24, 3.25, 16.32], [9.93, 1.27, 16.85], [9.93, 3.81, 17.03], [7.24, 0.71, 17.56], [6.24, 2.55, 18.1], [8.95, 0.01, 18.42], [7.95, 3.25, 18.96], [5.23, 1.28, 19.49], [5.24, 3.79, 19.67], [7.92, 0.79, 20.16], [8.94, 2.55, 20.73], [6.21, 0.06, 20.97], [7.38, 3.54, 21.69], [9.94, 1.26, 22.03], [9.93, 3.84, 22.77], [7.19, 0.87, 22.65], [6.2, 2.62, 23.08], [8.82, 10.02, 23.27], [7.95, 2.69, 24.44], [5.18, 1.31, 24.69], [0.03, 8.92, 6.65], [7.57, 6.23, 6.83], [6.28, 7.64, 7.6], [8.89, 5.04, 7.75], [7.8, 8.57, 8.45], [5.16, 6.35, 8.71], [5.18, 8.89, 9.25], [7.83, 5.95, 9.58], [8.92, 7.63, 10.19], [6.25, 5.06, 10.48], [7.27, 8.4, 11.08], [9.95, 6.35, 11.5], [9.94, 8.89, 11.82], [7.24, 5.79, 12.29], [6.24, 7.64, 12.82], [8.95, 5.09, 13.15], [7.95, 8.34, 13.68], [5.26, 6.36, 14.21], [5.26, 8.9, 14.4], [7.95, 5.79, 14.92], [8.95, 7.64, 15.46], [6.24, 5.09, 15.78], [7.24, 8.34, 16.32], [9.93, 6.36, 16.85], [9.93, 8.9, 17.03], [7.24, 5.79, 17.56], [6.24, 7.64, 18.1], [8.95, 5.09, 18.42], [7.95, 8.34, 18.96], [5.21, 6.34, 19.41], [5.29, 8.87, 19.69], [7.92, 5.89, 20.26], [9.03, 7.61, 20.72], [6.19, 5.09, 20.9], [7.53, 8.59, 21.87], [10.05, 6.39, 22.08], [10.1, 8.86, 22.27], [7.71, 6.44, 24.14], [6.21, 7.83, 23.41], [8.97, 4.67, 24.5], [7.53, 9.14, 24.64], [4.7, 6.61, 24.39], [6.32, 6.15, 38.14], [6.33, 3.39, 38.15], [3.3, 4.77, 37.92], [9.35, 4.77, 37.92], [8.76, 7.41, 38.02], [3.87, 7.41, 38.04], [3.89, 2.13, 38.02], [8.77, 2.13, 38.04], [1.26, 2.28, 37.37], [1.25, 7.27, 37.36], [9.46, 9.85, 36.81], [3.19, 9.85, 36.81], [6.34, 8.37, 36.31], [6.32, 1.17, 36.32], [6.33, 4.76, 35.47], [3.83, 6.69, 35.5], [3.82, 2.86, 35.49], [8.82, 2.84, 35.5], [8.83, 6.68, 35.48], [1.26, 4.76, 35.49], [1.27, 1.11, 34.57], [1.27, 8.42, 34.57], [8.06, 9.85, 34.15], [4.59, 9.85, 34.16], [6.36, 7.03, 33.43], [6.29, 2.5, 33.43], [9.11, 1.97, 33.11], [3.54, 1.97, 33.1], [3.54, 7.56, 33.11], [9.11, 7.57, 33.09], [4.09, 4.8, 32.77], [8.57, 4.73, 32.77], [1.27, 3.07, 32.15], [1.25, 6.46, 32.15], [9.94, 9.84, 31.7], [2.72, 9.87, 31.7], [6.33, 9.85, 30.88], [4.5, 7.34, 30.78], [8.15, 7.28, 30.76], [8.15, 2.19, 30.78], [4.5, 2.26, 30.76], [6.33, 4.77, 30.65], [2.66, 4.79, 29.87], [9.98, 4.79, 29.87], [1.25, 1.37, 29.33], [1.25, 8.12, 29.38], [8.65, 9.82, 28.68], [4.0, 9.83, 28.69], [3.44, 2.46, 28.5], [9.17, 2.46, 28.49], [9.12, 7.13, 28.31], [3.5, 7.1, 28.41], [6.31, 7.63, 28.19], [6.34, 1.85, 28.34], [4.59, 4.74, 27.77], [7.99, 4.74, 27.79], [1.24, 3.44, 26.86], [1.27, 6.17, 26.87], [1.25, 9.84, 25.97], [8.97, 1.77, 26.09], [8.75, 7.75, 25.78], [3.85, 7.87, 25.94], [3.6, 1.7, 26.18], [6.11, 9.88, 26.03], [6.26, 5.88, 25.62], [6.27, 3.02, 25.83]], "relaxed_positions_A": [[5.09, 3.84, 6.65], [2.51, 1.14, 6.83], [1.22, 2.55, 7.6], [3.83, 10.12, 7.75], [2.74, 3.48, 8.45], [0.1, 1.27, 8.71], [0.11, 3.8, 9.25], [2.77, 0.86, 9.58], [3.85, 2.54, 10.19], [1.19, 10.15, 10.48], [2.21, 3.31, 11.08], [4.89, 1.26, 11.5], [4.88, 3.8, 11.82], [2.17, 0.71, 12.29], [1.18, 2.55, 12.82], [3.88, 0.01, 13.15], [2.89, 3.25, 13.68], [0.19, 1.27, 14.21], [0.19, 3.81, 14.4], [2.89, 0.71, 14.92], [3.88, 2.55, 15.46], [1.18, 0.01, 15.78], [2.17, 3.25, 16.32], [4.87, 1.27, 16.85], [4.87, 3.81, 17.03], [2.17, 0.71, 17.56], [1.18, 2.55, 18.1], [3.88, 0.01, 18.42], [2.89, 3.25, 18.96], [0.21, 1.27, 19.45], [0.18, 3.82, 19.81], [2.91, 0.71, 20.19], [3.82, 2.62, 20.74], [1.27, 10.1, 21.03], [2.15, 3.18, 21.76], [4.83, 1.3, 22.03], [4.86, 3.87, 22.14], [2.15, 0.72, 22.81], [1.09, 2.35, 23.5], [3.87, 0.03, 23.59], [2.56, 3.01, 24.81], [-0.02, 0.81, 24.6], [5.09, 8.92, 6.65], [2.51, 6.23, 6.83], [1.22, 7.64, 7.6], [3.83, 5.04, 7.75], [2.74, 8.57, 8.45], [0.1, 6.35, 8.71], [0.11, 8.89, 9.25], [2.77, 5.95, 9.58], [3.85, 7.63, 10.19], [1.19, 5.06, 10.48], [2.21, 8.4, 11.08], [4.89, 6.35, 11.5], [4.88, 8.89, 11.82], [2.17, 5.79, 12.29], [1.18, 7.64, 12.82], [3.88, 5.09, 13.15], [2.89, 8.34, 13.68], [0.19, 6.36, 14.21], [0.19, 8.9, 14.4], [2.89, 5.79, 14.92], [3.88, 7.64, 15.46], [1.18, 5.09, 15.78], [2.17, 8.34, 16.32], [4.87, 6.36, 16.85], [4.87, 8.9, 17.03], [2.17, 5.79, 17.56], [1.18, 7.64, 18.1], [3.88, 5.09, 18.42], [2.89, 8.34, 18.96], [0.2, 6.34, 19.45], [0.21, 8.89, 19.67], [2.94, 5.73, 20.33], [3.95, 7.58, 20.77], [1.24, 5.02, 21.28], [2.33, 8.29, 21.71], [5.45, 6.58, 21.9], [4.9, 8.99, 22.28], [2.17, 5.65, 23.12], [1.16, 7.42, 23.52], [3.36, 4.94, 24.69], [2.48, 8.78, 24.42], [0.02, 6.32, 25.04], [0.03, 3.84, 6.65], [7.57, 1.14, 6.83], [6.28, 2.55, 7.6], [8.89, 10.12, 7.75], [7.8, 3.48, 8.45], [5.16, 1.27, 8.71], [5.18, 3.8, 9.25], [7.83, 0.86, 9.58], [8.92, 2.54, 10.19], [6.25, 10.15, 10.48], [7.27, 3.31, 11.08], [9.95, 1.26, 11.5], [9.94, 3.8, 11.82], [7.24, 0.71, 12.29], [6.24, 2.55, 12.82], [8.95, 0.01, 13.15], [7.95, 3.25, 13.68], [5.26, 1.27, 14.21], [5.26, 3.81, 14.4], [7.95, 0.71, 14.92], [8.95, 2.55, 15.46], [6.24, 0.01, 15.78], [7.24, 3.25, 16.32], [9.93, 1.27, 16.85], [9.93, 3.81, 17.03], [7.24, 0.71, 17.56], [6.24, 2.55, 18.1], [8.95, 0.01, 18.42], [7.95, 3.25, 18.96], [5.26, 1.27, 19.46], [5.26, 3.8, 19.59], [7.93, 0.8, 20.14], [8.97, 2.55, 20.76], [6.23, 0.05, 20.98], [7.44, 3.58, 21.75], [9.96, 1.21, 21.99], [9.95, 3.76, 22.71], [7.22, 0.89, 22.62], [6.18, 2.61, 23.09], [8.84, 9.98, 23.24], [7.94, 2.69, 24.46], [5.17, 1.36, 24.68], [0.03, 8.92, 6.65], [7.57, 6.23, 6.83], [6.28, 7.64, 7.6], [8.89, 5.04, 7.75], [7.8, 8.57, 8.45], [5.16, 6.35, 8.71], [5.18, 8.89, 9.25], [7.83, 5.95, 9.58], [8.92, 7.63, 10.19], [6.25, 5.06, 10.48], [7.27, 8.4, 11.08], [9.95, 6.35, 11.5], [9.94, 8.89, 11.82], [7.24, 5.79, 12.29], [6.24, 7.64, 12.82], [8.95, 5.09, 13.15], [7.95, 8.34, 13.68], [5.26, 6.36, 14.21], [5.26, 8.9, 14.4], [7.95, 5.79, 14.92], [8.95, 7.64, 15.46], [6.24, 5.09, 15.78], [7.24, 8.34, 16.32], [9.93, 6.36, 16.85], [9.93, 8.9, 17.03], [7.24, 5.79, 17.56], [6.24, 7.64, 18.1], [8.95, 5.09, 18.42], [7.95, 8.34, 18.96], [5.22, 6.33, 19.38], [5.29, 8.86, 19.67], [7.94, 5.87, 20.23], [9.04, 7.58, 20.73], [6.2, 5.05, 20.9], [7.55, 8.6, 21.86], [10.03, 6.34, 22.09], [10.13, 8.81, 22.28], [7.68, 6.5, 24.15], [6.17, 7.83, 23.46], [8.87, 4.69, 24.38], [7.53, 9.22, 24.62], [4.66, 6.64, 24.37], [6.32, 6.15, 38.17], [6.33, 3.39, 38.17], [3.3, 4.77, 37.94], [9.35, 4.77, 37.94], [8.76, 7.41, 38.05], [3.87, 7.4, 38.06], [3.89, 2.12, 38.05], [8.77, 2.13, 38.06], [1.26, 2.27, 37.39], [1.25, 7.26, 37.39], [9.46, 9.85, 36.83], [3.19, 9.85, 36.84], [6.34, 8.36, 36.34], [6.32, 1.17, 36.34], [6.33, 4.76, 35.49], [3.84, 6.69, 35.52], [3.82, 2.85, 35.51], [8.82, 2.84, 35.52], [8.83, 6.68, 35.51], [1.26, 4.76, 35.51], [1.27, 1.11, 34.59], [1.27, 8.41, 34.59], [8.06, 9.85, 34.18], [4.59, 9.85, 34.18], [6.36, 7.03, 33.45], [6.29, 2.5, 33.46], [9.11, 1.97, 33.13], [3.55, 1.97, 33.12], [3.55, 7.56, 33.13], [9.11, 7.56, 33.12], [4.09, 4.8, 32.8], [8.57, 4.72, 32.8], [1.27, 3.06, 32.17], [1.25, 6.46, 32.17], [9.94, 9.84, 31.73], [2.72, 9.87, 31.73], [6.33, 9.85, 30.9], [4.51, 7.34, 30.8], [8.15, 7.27, 30.78], [8.15, 2.19, 30.8], [4.51, 2.26, 30.78], [6.33, 4.76, 30.67], [2.65, 4.8, 29.92], [9.97, 4.77, 29.9], [1.25, 1.4, 29.37], [1.25, 8.07, 29.42], [8.62, 9.81, 28.7], [4.04, 9.85, 28.75], [3.44, 2.49, 28.53], [9.2, 2.46, 28.49], [9.12, 7.13, 28.33], [3.52, 7.15, 28.42], [6.32, 7.63, 28.19], [6.39, 1.87, 28.31], [4.52, 4.8, 27.78], [7.99, 4.74, 27.77], [1.25, 3.45, 26.95], [1.25, 6.21, 26.86], [1.24, 9.83, 25.92], [8.92, 1.76, 26.13], [8.69, 7.77, 25.8], [3.82, 7.89, 25.95], [3.56, 1.66, 26.23], [6.1, 9.91, 26.06], [6.22, 5.85, 25.66], [6.23, 3.07, 25.87]], "largest_force_eV_per_A": 0.066}, "notes_on_the_results": {"warnings": ["ZrO₂'s bare levels, and so the dipole, are those of its partly filled plane, and may be far from a real surface's. So may the line-up, where the crystals hardly bond.", "The joined cell has rearranged, moving an atom of O in ZrO₂ by 1.6 Å, and another search could end elsewhere."]}, "run_times": ["structure search with the learned potential PET-MAD and D3 (234 atoms): 825 s on 16 vCPUs (Intel Xeon).", "r²SCAN+rVV10 potentials and edges of a bulk crystal in our DFT code (12 atoms): 8 s on 16 vCPUs (Intel Xeon).", "HSE06 band edges of a bulk crystal in our DFT code (12 atoms): 8 s on 16 vCPUs (AMD EPYC).", "r²SCAN+rVV10 relaxation of a slab in our DFT code, 5 runs (66 to 234 atoms): 74 to 830 s each on 16 vCPUs (AMD EPYC, Intel Xeon).", "r²SCAN+rVV10 single point of a slab in our DFT code, 2 runs (234 atoms): 371 to 421 s each on 60 vCPUs (Intel Xeon).", "r²SCAN+rVV10 single point of a slab in our DFT code, 3 runs (66 to 168 atoms): 75 to 231 s each on 16 vCPUs (AMD EPYC)."]}